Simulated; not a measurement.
{"subject": "Diffusion of C as an interstitial along the (131) twin boundary of TiSi2 (C54)", "series": ["Interstitials diffusing along the (131) twin boundary of TiSi2 (C54), in which the moving element changes", "Diffusion of C as an interstitial along grain boundaries of TiSi2 (C54), in which the boundary changes"], "method": "Plane-wave PAW r²SCAN, at a cutoff of 390 eV, with no spin–orbit coupling, zero-point energy, tunnelling or entropy. The periodic cell has 144 sites and one defect, 8.3 Å from its images. Its size is fixed, as are the atoms at its second boundary, 13.7 Å away. The perfect crystal's cell has 96 sites, and meshes that are about as dense. A learned potential proposed the defect's forms and the hops between them, some of several atoms at once, within about 4.5 Å of the boundary. An optimiser of ours then relaxed on r²SCAN's forces the forms that might be lowest, and the forms and saddles of the lowest routes, aiming at 0.03 eV/Å, on 5 k-points and with a Gaussian smearing of 0.25 eV. Those runs had no spin. Hops in which atoms pass from site to site in a ring round the cell, or that take an antisite about half its width from the rest of the defect, were left out. Each relaxed hop was traced from end to end, in steps that move no atom by more than about 1 Å, so a short one may have no points but its ends and its top. No frequencies were calculated. Each energy is a single point on 27 k-points, with a search for lower electronic states, extrapolated from a smearing of 0.15 eV. There the program solves a few k-points and interpolates to the rest, and the search's trials take a coarser mesh. The other methods are such single points on r²SCAN's deciding structures, on 27 k-points, scaled to their own volume of TiSi2: PBEsol (390 eV, lengths × 0.996) and RPBE (390 eV, lengths × 1.0114). Lengths, charges and moments are r²SCAN's. A route is a chain of hops that carries C on without end, at least partly along the named direction, and its migration barrier is its highest point over that defect's lowest form. Each migration barrier counts from the lowest state in its own cell, so where the boundary binds the mover it can have a higher one than the crystal and still carry more.", "known_errors": "In random cases without a gap, a second search, twice as hard and on another potential, changed the easiest direction's value by 0.03 eV on average (2% of the mean value), and by over 0.1 eV in 4 of 32, and the other direction's by 0.02 eV on average (1% of the mean value), and by over 0.1 eV in 3 of 32. In tests, mostly of metals' grain boundaries, a new search in a cell of about twice the area changed the easiest direction's value by 0.15 eV on average (8% of the mean value), and by over 0.1 eV in 7 of 12, and the other direction's by 0.13 eV on average (6% of the mean value), and by over 0.1 eV in 3 of 11. One ordered boundary or interface at 0 K isn't a real one, which is more disordered and has many routes.", "lab_check": "Too few measurements could be compared to pass or fail our migration barriers in conducting compounds. The mean error of r²SCAN was 1.56 eV for 3 loosely measured activation energies of guests in films of TiN (205% of their size, with all of ours too high). Such measurements disagree widely, and a film may have open gaps between its grains.", "clean_boundary": {"method": "r²SCAN", "crystal": "C54", "disorientation_deg": 66.71, "energy_J_m2": 0.543, "excess_volume_A": -0.03, "work_of_separation_J_m2": 3.09, "roomiest_hole_radius_A": 1.89, "roomiest_hole_radius_in_the_bulk_A": 1.74, "repeat_in_coincidence_cells": 1, "found_by": "A search of 1,175 trials on interatomic potentials, ranked by the learned PET-MAD, varied the grains' slide, the boundary's number of atoms and its repeat, at the crystal's composition. r²SCAN relaxed the lowest candidates, and this is the lowest of those that ended soundly, or the simplest that ties with it."}, "in_the_perfect_crystal": [{"defect": "C as an interstitial", "searched": {"PET-MAD": {"starts": 45, "forms": 7, "paths": 231}, "r²SCAN": {"forms": 3, "paths": 7, "further_tops_looked_at": 30}}, "forms": [{"form": "A", "C": {"neighbours_A": {"Si": [1.91, 1.91, 2.01, 2.01]}, "next_atom_beyond_those_A": 2.51, "Voronoi_volume_A3": 8.9, "Bader_charge_e": -2.71}, "over_the_lowest_form_eV": {"r²SCAN": 0.0}}, {"form": "B", "C": {"neighbours_A": {"Si": [1.85, 1.99, 2.02], "Ti": [1.92]}, "next_atom_beyond_those_A": 2.43, "Voronoi_volume_A3": 9.4, "Bader_charge_e": -2.38}, "over_the_lowest_form_eV": {"r²SCAN": 0.9}}], "main_hops": [{"hop": 1, "between_forms": ["B", "B"], "atoms_that_move_A": [["C", 1.33]], "C_at_the_top": {"neighbours_A": {"Si": [1.79, 2.2, 2.33], "Ti": [1.89, 2.34, 2.35]}, "next_atom_beyond_those_A": 2.77, "Voronoi_volume_A3": 9.6, "Bader_charge_e": -1.97}, "top_over_its_two_ends_eV": {"r²SCAN": [0.04, 0.04]}, "top_over_the_lowest_form_eV": {"r²SCAN": 0.93}}, {"hop": 2, "between_forms": ["A", "B"], "atoms_that_move_A": [["C", 1.19]], "C_at_the_top": {"neighbours_A": {"Si": [1.89, 1.89, 2.0], "Ti": [2.0]}, "next_atom_beyond_those_A": 2.35, "Voronoi_volume_A3": 9.4, "Bader_charge_e": -2.46}, "top_over_its_two_ends_eV": {"r²SCAN": [0.98, 0.08]}, "top_over_the_lowest_form_eV": {"r²SCAN": 0.98}}], "lowest_route_in_any_direction": {"hops_in_a_repeat": 6, "repeat_A": 4.78, "highest_hop": 2, "migration_barrier_eV": {"r²SCAN": 0.98, "PBEsol": 0.94, "RPBE": 0.84}}}], "at_the_boundary": [{"defect": "C as an interstitial", "searched": {"PET-MAD": {"starts": 224, "forms": 80, "paths": 948}, "r²SCAN": {"forms": 14, "paths": 14, "further_tops_looked_at": 53}}, "forms": [{"form": "A", "C": {"height_A": 0.45, "neighbours_A": {"Si": [1.85, 1.89, 1.96], "Ti": [2.03, 2.04, 2.41]}, "next_atom_beyond_those_A": 3.36, "Voronoi_volume_A3": 8.4, "Bader_charge_e": -2.72}, "over_the_lowest_form_eV": {"r²SCAN": 0.0}}, {"form": "B", "C": {"height_A": 0.25, "neighbours_A": {"Si": [1.86, 1.87, 1.96], "Ti": [2.03, 2.09]}, "next_atom_beyond_those_A": 2.79, "Voronoi_volume_A3": 8.8, "Bader_charge_e": -2.56}, "over_the_lowest_form_eV": {"r²SCAN": 0.38}}, {"form": "C", "C": {"height_A": 0.47, "neighbours_A": {"Si": [1.87, 1.88, 1.91]}, "next_atom_beyond_those_A": 2.21, "Voronoi_volume_A3": 9.2, "Bader_charge_e": -2.65}, "over_the_lowest_form_eV": {"r²SCAN": 0.88}}, {"form": "D", "C": {"height_A": 2.92, "neighbours_A": {"Si": [1.86, 1.92, 1.94, 1.98]}, "next_atom_beyond_those_A": 2.47, "Voronoi_volume_A3": 8.7, "Bader_charge_e": -2.8}, "over_the_lowest_form_eV": {"r²SCAN": 1.4}}, {"form": "E", "C": {"height_A": 2.52, "neighbours_A": {"Si": [1.83, 1.95, 1.95, 2.07]}, "next_atom_beyond_those_A": 2.33, "Voronoi_volume_A3": 8.7, "Bader_charge_e": -2.76}, "over_the_lowest_form_eV": {"r²SCAN": 1.77}}, {"form": "F", "C": {"height_A": 0.03, "neighbours_A": {"Si": [1.83, 1.85, 2.03, 2.3], "Ti": [2.23]}, "next_atom_beyond_those_A": 2.4, "Voronoi_volume_A3": 9.3, "Bader_charge_e": -2.58}, "over_the_lowest_form_eV": {"r²SCAN": 1.77}}, {"form": "G", "C": {"height_A": 3.34, "neighbours_A": {"Si": [1.89, 1.95, 2.01], "Ti": [1.99]}, "next_atom_beyond_those_A": 2.44, "Voronoi_volume_A3": 9.7, "Bader_charge_e": -2.38}, "over_the_lowest_form_eV": {"r²SCAN": 1.77}}, {"form": "H", "C": {"height_A": 1.86, "neighbours_A": {"Si": [1.86, 1.89, 2.05], "Ti": [1.98]}, "next_atom_beyond_those_A": 2.42, "Voronoi_volume_A3": 9.9, "Bader_charge_e": -2.44}, "over_the_lowest_form_eV": {"r²SCAN": 1.85}}, {"form": "I", "C": {"height_A": 2.74, "neighbours_A": {"Si": [1.88, 2.0, 2.08], "Ti": [1.92, 2.39, 2.4]}, "next_atom_beyond_those_A": 2.81, "Voronoi_volume_A3": 9.4, "Bader_charge_e": -2.3}, "over_the_lowest_form_eV": {"r²SCAN": 2.08}}, {"form": "J", "C": {"height_A": 2.31, "neighbours_A": {"Si": [1.85, 1.94, 2.17], "Ti": [1.97, 1.98]}, "next_atom_beyond_those_A": 2.88, "Voronoi_volume_A3": 9.1, "Bader_charge_e": -2.34}, "over_the_lowest_form_eV": {"r²SCAN": 2.1}}], "main_hops": [{"hop": 1, "between_forms": ["B", "C"], "atoms_that_move_A": [["C", 1.16]], "C_at_the_top": {"height_A": 0.21, "neighbours_A": {"Si": [1.87, 1.87, 2.06], "Ti": [2.24, 2.3]}, "next_atom_beyond_those_A": 2.47, "Voronoi_volume_A3": 9.1, "Bader_charge_e": -2.52}, "top_over_its_two_ends_eV": {"r²SCAN": [0.57, 0.07]}, "top_over_the_lowest_form_eV": {"r²SCAN": 0.95}}, {"hop": 2, "between_forms": ["A", "C"], "atoms_that_move_A": [["C", 1.92]], "C_at_the_top": {"height_A": 0.46, "neighbours_A": {"Si": [1.76, 1.77]}, "next_atom_beyond_those_A": 2.01, "Voronoi_volume_A3": 9.4, "Bader_charge_e": -2.52}, "top_over_its_two_ends_eV": {"r²SCAN": [1.83, 0.95]}, "top_over_the_lowest_form_eV": {"r²SCAN": 1.83}}, {"hop": 3, "between_forms": ["B", "F"], "atoms_that_move_A": [["C", 1.91]], "C_at_the_top": {"height_A": 0.29, "neighbours_A": {"Si": [1.84, 1.92, 2.04, 2.31], "Ti": [2.19, 2.32]}, "next_atom_beyond_those_A": 2.85, "Voronoi_volume_A3": 9.2, "Bader_charge_e": -2.48}, "top_over_its_two_ends_eV": {"r²SCAN": [1.68, 0.3]}, "top_over_the_lowest_form_eV": {"r²SCAN": 2.07}}, {"hop": 4, "between_forms": ["A", "F"], "atoms_that_move_A": [["C", 2.05]], "C_at_the_top": {"height_A": 0.17, "neighbours_A": {"Si": [1.8, 1.84, 2.07], "Ti": [1.97]}, "next_atom_beyond_those_A": 2.37, "Voronoi_volume_A3": 9.3, "Bader_charge_e": -2.5}, "top_over_its_two_ends_eV": {"r²SCAN": [2.19, 0.43]}, "top_over_the_lowest_form_eV": {"r²SCAN": 2.19}}, {"hop": 5, "between_forms": ["D", "I"], "atoms_that_move_A": [["C", 2.74]], "C_at_the_top": {"height_A": 2.57, "neighbours_A": {"Si": [1.9, 1.99, 2.01], "Ti": [1.95, 2.19]}, "next_atom_beyond_those_A": 2.87, "Voronoi_volume_A3": 9.7, "Bader_charge_e": -2.27}, "top_over_its_two_ends_eV": {"r²SCAN": [0.82, 0.14]}, "top_over_the_lowest_form_eV": {"r²SCAN": 2.22}}, {"hop": 6, "between_forms": ["G", "J"], "atoms_that_move_A": [["C", 1.68]], "C_at_the_top": {"height_A": 2.92, "neighbours_A": {"Si": [1.92, 2.0, 2.19], "Ti": [1.99, 2.03]}, "next_atom_beyond_those_A": 2.68, "Voronoi_volume_A3": 9.5, "Bader_charge_e": -2.2}, "top_over_its_two_ends_eV": {"r²SCAN": [0.5, 0.17]}, "top_over_the_lowest_form_eV": {"r²SCAN": 2.27}}, {"hop": 7, "between_forms": ["I", "E"], "atoms_that_move_A": [["C", 1.16]], "C_at_the_top": {"height_A": 2.76, "neighbours_A": {"Si": [1.87, 1.93, 2.05, 2.46], "Ti": [2.02, 2.23]}, "next_atom_beyond_those_A": 2.99, "Voronoi_volume_A3": 9.2, "Bader_charge_e": -2.46}, "top_over_its_two_ends_eV": {"r²SCAN": [0.23, 0.54]}, "top_over_the_lowest_form_eV": {"r²SCAN": 2.3}}, {"hop": 8, "between_forms": ["H", "E"], "atoms_that_move_A": [["C", 2.36]], "C_at_the_top": {"height_A": 1.86, "neighbours_A": {"Si": [1.85, 1.96, 2.07], "Ti": [2.18]}, "next_atom_beyond_those_A": 2.58, "Voronoi_volume_A3": 10.6, "Bader_charge_e": -2.19}, "top_over_its_two_ends_eV": {"r²SCAN": [0.48, 0.56]}, "top_over_the_lowest_form_eV": {"r²SCAN": 2.33}}], "lowest_route_along_[10-1]": {"hops_in_a_repeat": 4, "repeat_A": {"[10-1]": 4.88, "normal to [10-1]": 0.0}, "highest_hop": 4, "migration_barrier_eV": {"r²SCAN": 2.19, "PBEsol": 2.1, "RPBE": 1.97}}, "lowest_route_along_the_normal_to_[10-1]": {"hops_in_a_repeat": 7, "repeat_A": {"[10-1]": 1.38, "normal to [10-1]": 7.48}, "highest_hop": 8, "migration_barrier_eV": {"r²SCAN": 2.33, "PBEsol": 2.32, "RPBE": 2.19}}}], "result": {"in the perfect crystal": {"migration_barrier_eV": {"r²SCAN": 0.98, "PBEsol": 0.94, "RPBE": 0.84}}, "along [10-1]": {"migration_barrier_eV": {"r²SCAN": 2.19, "PBEsol": 2.1, "RPBE": 1.97}}, "along the normal to [10-1]": {"migration_barrier_eV": {"r²SCAN": 2.33, "PBEsol": 2.32, "RPBE": 2.19}}, "segregation_energy_eV_negative_if_bound": {"r²SCAN": -1.29, "PBEsol": -1.22, "RPBE": -1.26}, "easiest_top_over_the_lowest_state_in_the_perfect_crystal_eV": {"r²SCAN": 0.91, "PBEsol": 0.88, "RPBE": 0.71}, "easiest_direction_less_the_perfect_crystal_eV": {"r²SCAN": 1.22, "PBEsol": 1.16, "RPBE": 1.13}, "agreement": "The methods agree on the sign. In r²SCAN, PBEsol and RPBE the migration barrier is higher along the boundary. They span 0.09 eV, or 7% of the largest.", "with_the_segregation_energy_counted": {"about": "That difference plus the segregation energy is the change in the activation energy of the flux that this defect carries, while it's dilute and in equilibrium with the perfect crystal. A strongly bound one soon fills its sites, and then gains less. Another defect may carry more.", "easiest_direction_less_the_perfect_crystal_eV": {"r²SCAN": -0.07, "PBEsol": -0.06, "RPBE": -0.13}, "agreement": "The methods agree on the sign. In r²SCAN, PBEsol and RPBE that flux has a lower activation energy along the boundary. They span 0.07 eV, or 54% of the largest."}, "log10_rates": {"about": "The common logarithm of (kT/h) exp(−E/kT), per second, with that migration barrier as E. The prefactor is assumed, and entropies and correlation are left out, so it may be off by a few powers of ten. It's for a defect that is already there.", "at_100_C": {"easiest direction": {"r²SCAN": -16.7, "PBEsol": -15.5, "RPBE": -13.7, "spread": 3.0}, "perfect crystal": {"r²SCAN": -0.3, "PBEsol": 0.2, "RPBE": 1.5, "spread": 1.8}}, "at_400_C": {"easiest direction": {"r²SCAN": -3.2, "PBEsol": -2.6, "RPBE": -1.6, "spread": 1.6}, "perfect crystal": {"r²SCAN": 5.8, "PBEsol": 6.1, "RPBE": 6.9, "spread": 1.1}}}}, "structures": {"of": "C as an interstitial, at the boundary, relaxed in r²SCAN", "cell_A": [[6.2638, 7.4844, 0.0], [-3.5063, 7.4844, 0.0], [0.0, 0.0, 27.4326]], "boundary_at_z_A": 13.72, "symbols": "Si Ti Si Si Ti Si Si Ti Si Si Si Ti Si Ti Si Si Ti Si Si Ti Si Si Si Ti Ti Si Si Si Ti Si Si Ti Si Si Ti Si Si Ti Si Si Ti Si Ti Si Si Si Si Ti Si Ti Si Si Si Ti Si Ti Si Si Ti Si Ti Si Si Si Ti Si Si Ti Si Si Ti Si Si Ti Si Si Ti Si Ti Si Si Si Si Ti Ti Si Si Si Ti Si Si Ti Si Si Ti Si Si Ti Si Si Ti Si Ti Si Si Si Si Ti Si Ti Si Si Si Ti Si Ti Si Si Ti Si Ti Si Si Si Ti Si Si Ti Si Si Ti Si Si Ti Si Si Ti Si Ti Si Si Si Si Ti C", "lowest_form_A": [[5.22, 5.35, 0.4], [1.4, 2.96, 0.41], [2.6, 0.58, 0.45], [0.2, 0.77, 0.92], [2.74, 5.87, 0.96], [3.83, 3.39, 1.12], [1.33, 4.38, 25.55], [4.99, 6.91, 25.63], [2.51, 1.89, 25.68], [2.54, 6.44, 25.9], [4.92, 1.69, 26.01], [3.79, 4.06, 26.09], [6.6, 12.84, 0.4], [2.78, 10.45, 0.41], [3.98, 8.06, 0.45], [1.58, 8.26, 0.92], [4.12, 13.36, 0.96], [5.21, 10.88, 1.12], [2.71, 11.86, 25.55], [6.37, 14.4, 25.63], [3.89, 9.37, 25.68], [3.92, 13.92, 25.9], [6.3, 9.17, 26.01], [5.17, 11.55, 26.09], [5.13, 6.97, 2.61], [2.58, 1.94, 2.66], [1.45, 4.5, 2.72], [3.88, 4.83, 3.22], [5.03, 2.37, 3.22], [2.68, 7.37, 3.28], [1.42, 5.99, 4.95], [2.6, 3.52, 4.97], [3.78, 1.03, 4.99], [1.33, 1.37, 5.48], [3.86, 6.38, 5.52], [5.04, 3.9, 5.54], [3.77, 2.5, 7.18], [0.05, 0.02, 7.22], [2.6, 5.05, 7.28], [5.04, 5.38, 7.77], [1.32, 2.91, 7.78], [2.49, 0.42, 7.82], [3.77, 4.04, 9.49], [2.61, 6.51, 9.51], [4.94, 1.55, 9.52], [2.46, 1.92, 9.96], [1.32, 4.42, 10.09], [5.04, 6.89, 10.15], [4.92, 3.14, 11.82], [1.24, 0.51, 11.68], [3.75, 5.58, 11.97], [3.75, 1.1, 12.04], [1.34, 5.82, 12.3], [2.46, 3.38, 12.39], [0.98, 2.07, 14.17], [4.86, 4.51, 14.14], [3.64, 6.91, 14.17], [6.04, 6.72, 14.69], [3.56, 1.61, 14.84], [2.44, 4.08, 14.89], [1.12, 0.5, 16.42], [3.68, 5.53, 16.41], [4.83, 3.0, 16.52], [2.37, 2.65, 17.0], [1.24, 5.11, 16.99], [3.58, 0.1, 17.08], [4.84, 1.5, 18.72], [3.67, 3.97, 18.75], [2.49, 6.45, 18.76], [4.94, 6.12, 19.25], [2.4, 1.1, 19.29], [1.23, 3.58, 19.32], [2.5, 4.99, 20.96], [6.21, 7.46, 21.0], [3.67, 2.45, 21.04], [1.23, 2.1, 21.54], [4.95, 4.59, 21.57], [3.77, 7.07, 21.6], [2.5, 3.46, 23.26], [3.66, 0.98, 23.26], [1.35, 5.95, 23.29], [3.8, 5.59, 23.78], [4.94, 3.07, 23.84], [1.23, 0.6, 23.88], [6.51, 14.46, 2.62], [3.96, 9.43, 2.66], [2.83, 11.98, 2.72], [5.26, 12.32, 3.21], [6.41, 9.86, 3.22], [4.06, 14.85, 3.28], [2.8, 13.47, 4.94], [3.98, 11.0, 4.96], [5.15, 8.52, 4.98], [2.7, 8.85, 5.49], [5.24, 13.87, 5.5], [6.42, 11.39, 5.54], [5.14, 9.98, 7.17], [1.44, 7.51, 7.24], [3.98, 12.52, 7.25], [6.42, 12.87, 7.76], [2.7, 10.38, 7.8], [3.88, 7.9, 7.84], [5.14, 11.51, 9.49], [3.97, 13.96, 9.43], [6.28, 9.03, 9.47], [3.86, 9.38, 10.04], [2.71, 11.9, 10.1], [6.4, 14.37, 10.11], [6.3, 10.57, 11.74], [2.67, 8.05, 11.87], [5.14, 13.02, 11.9], [5.12, 8.52, 12.26], [2.72, 13.27, 12.31], [3.85, 10.89, 12.38], [2.4, 9.57, 14.11], [6.25, 11.99, 14.11], [4.98, 14.39, 14.2], [7.44, 14.15, 14.73], [4.87, 9.09, 14.76], [3.81, 11.55, 14.85], [2.51, 7.99, 16.39], [5.07, 12.99, 16.45], [6.18, 10.47, 16.51], [3.76, 10.14, 16.98], [2.62, 12.61, 16.97], [4.95, 7.6, 17.06], [6.22, 8.98, 18.72], [5.05, 11.45, 18.73], [3.87, 13.93, 18.76], [6.32, 13.6, 19.26], [3.78, 8.59, 19.29], [2.61, 11.08, 19.31], [3.88, 12.47, 20.96], [7.59, 14.94, 21.01], [5.05, 9.93, 21.04], [2.61, 9.59, 21.54], [6.33, 12.07, 21.57], [5.15, 14.55, 21.6], [3.88, 10.94, 23.26], [5.04, 8.46, 23.26], [2.73, 13.43, 23.29], [5.18, 13.07, 23.78], [6.32, 10.56, 23.85], [2.6, 8.09, 23.88], [2.35, 1.13, 13.26]], "top_of_the_easiest_route_A": [[5.22, 5.35, 0.4], [1.4, 2.96, 0.41], [2.6, 0.58, 0.45], [0.2, 0.77, 0.92], [2.74, 5.87, 0.96], [3.83, 3.39, 1.12], [1.33, 4.38, 25.55], [4.99, 6.91, 25.63], [2.51, 1.89, 25.68], [2.54, 6.44, 25.9], [4.92, 1.69, 26.01], [3.79, 4.06, 26.09], [6.6, 12.84, 0.4], [2.78, 10.45, 0.41], [3.98, 8.06, 0.45], [1.58, 8.26, 0.92], [4.12, 13.36, 0.96], [5.21, 10.88, 1.12], [2.71, 11.86, 25.55], [6.37, 14.4, 25.63], [3.89, 9.37, 25.68], [3.92, 13.92, 25.9], [6.3, 9.17, 26.01], [5.17, 11.55, 26.09], [5.15, 6.97, 2.62], [2.6, 1.94, 2.66], [1.47, 4.5, 2.73], [3.91, 4.83, 3.22], [5.05, 2.38, 3.22], [2.71, 7.36, 3.28], [1.46, 5.99, 4.95], [2.64, 3.52, 4.97], [3.82, 1.03, 4.99], [1.37, 1.38, 5.48], [3.91, 6.38, 5.51], [5.08, 3.9, 5.54], [3.83, 2.5, 7.19], [0.12, 0.02, 7.23], [2.66, 5.04, 7.27], [5.1, 5.39, 7.77], [1.39, 2.9, 7.79], [2.56, 0.43, 7.82], [3.84, 4.03, 9.5], [2.7, 6.51, 9.48], [5.02, 1.56, 9.53], [2.56, 1.9, 10.04], [1.41, 4.42, 10.08], [5.13, 6.91, 10.16], [5.0, 3.16, 11.76], [1.46, 0.52, 11.84], [3.81, 5.6, 11.94], [3.91, 1.08, 12.17], [1.38, 5.83, 12.26], [2.53, 3.43, 12.37], [0.92, 2.1, 14.06], [4.8, 4.48, 14.12], [3.49, 6.95, 14.1], [5.8, 6.71, 14.81], [3.43, 1.63, 14.83], [2.37, 4.05, 14.86], [1.02, 0.5, 16.42], [3.6, 5.55, 16.37], [4.75, 2.99, 16.5], [2.28, 2.66, 17.01], [1.15, 5.13, 16.95], [3.48, 0.11, 17.06], [4.78, 1.5, 18.7], [3.61, 3.97, 18.72], [2.42, 6.45, 18.74], [4.88, 6.12, 19.25], [2.34, 1.1, 19.29], [1.16, 3.59, 19.32], [2.46, 4.99, 20.94], [6.17, 7.46, 21.0], [3.63, 2.45, 21.02], [1.19, 2.1, 21.54], [4.9, 4.59, 21.57], [3.73, 7.07, 21.6], [2.48, 3.46, 23.25], [3.64, 0.98, 23.26], [1.33, 5.94, 23.28], [3.78, 5.59, 23.78], [4.92, 3.07, 23.85], [1.2, 0.6, 23.88], [6.53, 14.46, 2.62], [3.98, 9.43, 2.66], [2.85, 11.98, 2.72], [5.29, 12.32, 3.21], [6.43, 9.86, 3.22], [4.08, 14.85, 3.28], [2.84, 13.47, 4.95], [4.02, 11.0, 4.97], [5.19, 8.51, 4.99], [2.75, 8.86, 5.48], [5.28, 13.87, 5.51], [6.46, 11.38, 5.54], [5.21, 9.98, 7.19], [1.5, 7.52, 7.24], [4.04, 12.53, 7.27], [6.48, 12.87, 7.75], [2.77, 10.39, 7.8], [3.94, 7.9, 7.83], [5.23, 11.51, 9.47], [4.06, 14.0, 9.48], [6.4, 9.02, 9.52], [3.97, 9.4, 10.02], [2.79, 11.92, 10.09], [6.5, 14.38, 10.09], [6.39, 10.56, 11.74], [2.81, 8.06, 11.78], [5.22, 12.93, 11.74], [5.27, 8.53, 12.28], [2.8, 13.3, 12.36], [3.91, 10.88, 12.37], [2.32, 9.49, 14.0], [6.19, 11.95, 14.1], [4.59, 14.05, 14.23], [7.3, 14.17, 14.62], [4.79, 9.09, 14.75], [3.73, 11.49, 14.88], [2.4, 7.99, 16.35], [4.99, 13.0, 16.45], [6.12, 10.47, 16.48], [3.69, 10.12, 16.99], [2.54, 12.6, 16.98], [4.85, 7.6, 17.08], [6.16, 8.98, 18.71], [4.98, 11.45, 18.74], [3.81, 13.92, 18.76], [6.26, 13.59, 19.26], [3.71, 8.59, 19.29], [2.54, 11.07, 19.31], [3.84, 12.47, 20.95], [7.55, 14.94, 21.0], [5.0, 9.93, 21.04], [2.57, 9.59, 21.54], [6.28, 12.07, 21.57], [5.11, 14.55, 21.6], [3.86, 10.94, 23.26], [5.02, 8.46, 23.26], [2.7, 13.43, 23.29], [5.16, 13.07, 23.78], [6.3, 10.56, 23.85], [2.58, 8.09, 23.88], [3.08, 0.18, 13.54]]}, "run_times": ["search for forms and paths on the learned potential PET-MAD (145 atoms): 8,118 s on 16 vCPUs (AMD EPYC).", "r²SCAN relaxations of forms, paths and saddles in the DFT code, 61 runs (97 to 145 atoms): 59 to 8,892 s each on 8 vCPUs (AMD EPYC, Intel Xeon).", "search for forms and paths on the learned potential PET-MAD, 26 runs (97 to 145 atoms): 5 to 2,050 s each on 8 vCPUs (AMD EPYC, Intel Xeon).", "r²SCAN single point, with a search for lower electronic states, in the DFT code, 19 runs (144 to 145 atoms): 29 to 53 s each on one H100.", "PBEsol stresses of the perfect crystal, for its lattice, in the DFT code (6 atoms): 76 s on 16 vCPUs (AMD EPYC).", "PBEsol single point, with a search for lower electronic states, in the DFT code, 5 runs (144 to 145 atoms): 18 to 25 s each on one H100.", "RPBE stresses of the perfect crystal, for its lattice, in the DFT code (6 atoms): 59 s on 16 vCPUs (AMD EPYC).", "RPBE single point, with a search for lower electronic states, in the DFT code, 5 runs (144 to 145 atoms): 21 to 33 s each on one H100.", "r²SCAN single point, with a search for lower electronic states, in the DFT code, 5 runs (96 to 97 atoms): 252 to 425 s each on 8 vCPUs (AMD EPYC, AMD EPYC 9755).", "PBEsol single point, with a search for lower electronic states, in the DFT code, 4 runs (96 to 97 atoms): 187 to 397 s each on 8 vCPUs (AMD EPYC).", "RPBE single point, with a search for lower electronic states, in the DFT code, 4 runs (96 to 97 atoms): 163 to 427 s each on 8 vCPUs (AMD EPYC, Intel Xeon)."]}